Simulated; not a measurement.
{"interface": "coincidence interface of RuAl(110) with Ti-terminated TiN(111)", "series": ["Clean interfaces of RuAl(110) with liners and caps", "Clean interfaces of conductors with Ti-terminated TiN(111)"], "method": "Plane-wave PAW r²SCAN in our DFT code, at 0 K, with a smooth cutoff centred on 510 eV. The cell is a superlattice of 303 atoms and 164 Å², with no vacuum. The wire, RuAl, has its own lattice, and its partner is strained to fit. The atoms and the period were relaxed with 3×2 k-points in the plane and 0.25 eV of Gaussian smearing. The works are from single points with 5×3 k-points and 0.2 eV, extrapolated to no smearing, each with a search for lower electronic states, magnetic ones included. The superlattice's k-points are staggered along z on purpose, for which our DFT code can warn of an asymmetric mesh. A parted cell has 13 Å of vacuum and a dipole correction, and was shaken and relaxed, with the atoms at the superlattice's second interface held. No reconstruction of a bare face was searched for. r²SCAN+rVV10, PBEsol and RPBE are single points on those structures, scaled to their own volumes of RuAl.", "search": "The learned potentials PET-MAD-XS and PET-MAD proposed forms of a slab, in three independent searches. They made 104 relaxations and 176 short anneals, over translations of one crystal and over the number of RuAl formula units at the interface. DFT's low forms then had 4 anneals of 20 ps on another learned potential. The orientation and the partner's termination were chosen, and not searched. The interface was kept sharp, so mixing and reaction weren't tried. The wire's termination was chosen too, and it kept its formula, though a real interface may be richer in one of its elements. r²SCAN relaxed 6 of the forms. The lowest (on the finer mesh, where several were close), or a more symmetric one within 0.03 eV of it, was closed into the superlattice, whose second interface is as cut. That was relaxed again when shaken. Nothing there was over 0.05 eV lower.", "known_errors": "On the same structures of nine interfaces with small repeats and no magnetic metal, two of them with compound wires, VASP's r²SCAN (with rVV10 for one), on other k-points, gave works of separation within 0.05 J/m², and within 1.4%, of our DFT code's. In 12 interfaces with elemental wires that were drawn at random, and in five on SiO2, further anneals of twice the length, from another seed, found no form over 0.05 eV lower. No conductor's thickness was tested. A real liner is often amorphous, off its formula, oxidised or mixed with the wire, and a small cell has no widely spaced misfit dislocations.", "lab_check": "This sort missed its lab check, of works of adhesion. Differences between pairs were off by 1.35 J/m², or 143% of their measured size. Ours was the weakest of the one to three interfaces that we calculated for a pair. Those are at 0 K, and their bare faces can be far more reactive than real ones, while most measurements were made hot.", "works": {"about": "The work of adhesion parts the two materials, and leaves a perfect face of RuAl. It's also the work of separation. The last work parts the wire itself, and leaves its 26 nearest atoms in the cell on the partner, in the nearest minimum.", "work_of_adhesion_J_m2": {"r²SCAN": 4.7, "r²SCAN+rVV10": 5.22, "PBEsol": 4.8, "RPBE": 4.02}, "work_of_parting_within_the_wire_J_m2": {"r²SCAN": 4.18, "r²SCAN+rVV10": 4.72, "PBEsol": 4.35, "RPBE": 3.51}, "weaker_cut_by_the_works_of_separation_and_of_parting": {"within the wire": ["r²SCAN", "r²SCAN+rVV10", "PBEsol", "RPBE"]}}, "r²SCAN": {"surface_cells_of_wire_and_partner": [13, 21], "angle_between_their_shortest_lattice_vectors_deg": 11.3, "wire_strain_percent": 0, "partner_principal_strains_percent": [1.7, -1.2], "wire_thickness_A": 12.9, "partner_thickness_A": 9.5, "wire_atoms_in_a_full_layer": 26, "wire_atoms_added_at_the_interface": 0, "wires_outer_layers": [{"atoms": 26, "spacing_from_the_partners_first_layer_A": 2.29}], "pairs_across_the_interface": {"Al-N": {"shortest_A": 3.57}, "Al-Ti": {"shortest_A": 2.63, "within_3.37_A": {"pairs_per_nm2": 20.8, "mean_A": 2.97}}, "Ru-N": {"shortest_A": 3.34}, "Ru-Ti": {"shortest_A": 2.37, "within_3.67_A": {"pairs_per_nm2": 28.1, "mean_A": 2.94}}}, "layers": {"the wire's first layer": {"Al": {"atoms": 13, "bader_charge_e": 1.71, "range_of_heights_A": 0.32}, "Ru": {"atoms": 13, "bader_charge_e": -2.22, "range_of_heights_A": 0.21}}, "the partner's first layer": {"Ti": {"atoms": 21, "bader_charge_e": 1.44, "range_of_heights_A": 0.12}}, "the wire's middle": {"Al": {"atoms": 26, "bader_charge_e": 2.12}, "Ru": {"atoms": 26, "bader_charge_e": -2.12}}, "the partner's middle": {"N": {"atoms": 21, "bader_charge_e": -1.81}, "Ti": {"atoms": 42, "bader_charge_e": 1.83}}}, "work_functions_of_the_bare_faces_eV": {"wire": 4.78, "partner, as strained": 4.52}, "sum_of_the_sizes_of_the_atoms_moments_muB": {"joined": 0.0, "parted between the materials": 23.3, "parted within the wire": 4.9}, "with_more_or_fewer_of_the_wires_atoms": {"about": "These are on the relaxations' mesh, with atoms taken from or given to bulk RuAl. The search's slabs have only about 8 Å of the wire, with a free face, and could slide and rebuild.", "lowest_slab_found_by_atoms_added_eV": {"-2": 2.78, "0": 0.0, "+2": 5.97}}}, "structure": {"about": "The superlattice's repeat, relaxed in r²SCAN, in Å. The interface is at z = 11.20, with the wire below it, and x is the wire's [001].", "cell": [[2.983, -8.436, 0.0], [17.896, 4.218, 0.0], [0.049, 0.296, 22.402]], "atoms": ["Al 3.962 0.218 1.489", "Al 6.970 -4.030 1.493", "Al 6.989 0.163 1.506", "Al 3.944 -3.972 1.507", "Al 9.972 -4.062 1.510", "Ru 8.456 -6.153 1.525", "Ru 5.433 -6.096 1.532", "Al 3.926 -8.169 1.535", "Ru 5.480 -1.909 1.539", "Al 18.847 0.266 1.544", "Ru 8.494 -1.946 1.553", "Ru 2.454 -1.855 1.559", "Ru 2.436 -6.059 1.586", "Ru 11.464 -1.939 1.598", "Al 9.994 0.148 1.601", "Ru 11.451 -6.180 1.601", "Al 12.922 -4.043 1.602", "Al 15.911 0.235 1.624", "Al 18.834 -3.949 1.625", "Ru 17.369 -1.862 1.632", "Ru 17.371 2.383 1.637", "Ru 14.416 -1.906 1.644", "Al 12.977 0.188 1.665", "Al 15.863 -3.998 1.678", "Ru 11.439 2.275 1.733", "Ru 14.419 2.349 1.739", "Ru 5.456 -4.010 3.607", "Ru 8.460 -4.023 3.615", "Ru 5.465 0.199 3.621", "Ru 2.477 0.221 3.634", "Al 6.956 -6.121 3.642", "Ru 2.459 -3.994 3.646", "Al 6.962 -1.912 3.655", "Al 3.962 -1.897 3.657", "Ru 8.449 0.187 3.666", "Ru 11.436 -4.024 3.674", "Al 3.959 -6.108 3.676", "Al 9.943 -6.132 3.680", "Ru 20.371 -3.986 3.695", "Al 9.954 -1.913 3.703", "Ru 17.393 0.227 3.711", "Al 0.986 -1.882 3.720", "Ru 11.438 0.195 3.735", "Al 18.870 -1.887 3.738", "Ru 14.402 -4.013 3.747", "Ru 14.424 0.214 3.754", "Ru 17.386 -3.994 3.755", "Al 12.926 -1.905 3.758", "Al 15.899 -1.892 3.776", "Al 9.925 2.305 3.777", "Al 15.915 2.333 3.807", "Al 12.922 2.320 3.835", "Al 6.951 -4.009 5.676", "Al 3.958 -4.022 5.705", "Al 9.949 -3.994 5.733", "Al 3.974 0.203 5.736", "Al 6.948 0.216 5.752", "Ru 5.470 -6.132 5.758", "Ru 5.449 -1.904 5.758", "Ru 8.454 -6.112 5.763", "Al 1.004 0.198 5.774", "Ru 8.435 -1.884 5.775", "Al 18.888 0.193 5.794", "Ru 2.481 -1.917 5.802", "Al 9.919 0.224 5.807", "Ru 2.485 -6.139 5.818", "Al 12.913 -3.993 5.830", "Ru 11.420 -6.101 5.835", "Al 18.897 -4.017 5.837", "Ru 11.424 -1.875 5.844", "Al 15.911 0.208 5.855", "Al 12.911 0.224 5.856", "Ru 17.414 2.305 5.866", "Al 15.900 -4.004 5.870", "Ru 17.396 -1.910 5.878", "Ru 14.408 -1.888 5.891", "Ru 11.413 2.334 5.896", "Ru 14.417 2.321 5.905", "Ru 5.455 -4.039 7.773", "Ru 8.434 -3.965 7.777", "Al 6.994 -6.127 7.833", "Al 6.896 -1.877 7.846", "Ru 5.458 0.217 7.867", "Ru 2.503 -4.072 7.876", "Ru 2.505 0.173 7.881", "Al 4.022 -6.177 7.888", "Al 3.963 -1.924 7.889", "Al 9.935 -6.082 7.907", "Al 9.879 -1.837 7.908", "Ru 11.406 -3.944 7.909", "Ru 8.410 0.250 7.912", "Ru 20.420 -4.067 7.927", "Ru 17.419 0.168 7.954", "Ru 11.379 0.257 7.957", "Al 1.027 -1.955 7.968", "Ru 14.392 0.222 7.972", "Al 18.930 -1.955 7.977", "Ru 17.423 -4.028 7.980", "Ru 14.400 -3.971 7.986", "Al 9.902 2.373 8.000", "Al 15.929 2.284 8.004", "Al 12.883 -1.851 8.005", "Al 12.902 2.343 8.019", "Al 15.911 -1.905 8.022", "Al 6.933 -3.991 9.698", "Al 9.835 -3.845 9.818", "Al 4.035 -4.154 9.818", "Al 4.042 0.177 9.890", "Al 6.845 0.279 9.922", "Al 1.132 0.107 9.941", "Al 18.962 0.073 9.948", "Al 15.886 0.199 9.973", "Al 12.883 -3.861 9.983", "Al 9.774 0.299 9.992", "Al 12.793 0.280 9.992", "Al 19.028 -4.126 9.995", "Al 15.956 -4.015 10.015", "Ru 5.667 -6.163 10.063", "Ru 8.209 -1.836 10.095", "Ru 8.515 -5.976 10.124", "Ru 5.348 -1.998 10.142", "Ru 2.677 -6.252 10.167", "Ru 11.230 -1.799 10.185", "Ru 2.498 -2.011 10.198", "Ru 17.457 2.186 10.217", "Ru 14.420 2.298 10.223", "Ru 11.388 -5.973 10.239", "Ru 11.377 2.408 10.242", "Ru 17.494 -1.979 10.266", "Ru 14.381 -1.805 10.273", "Ti 4.874 -6.207 12.291", "Ti 7.926 -6.800 12.298", "Ti 9.080 -1.782 12.302", "Ti 6.053 -1.196 12.304", "Ti 15.897 2.085 12.318", "Ti 8.013 1.010 12.320", "Ti 6.990 -3.989 12.324", "Ti 12.930 2.614 12.327", "Ti 2.986 -0.591 12.333", "Ti 19.836 -1.393 12.342", "Ti 18.879 1.517 12.349", "Ti 12.954 -5.283 12.352", "Ti 10.004 -4.675 12.356", "Ti 16.926 -0.786 12.361", "Ti 3.964 -3.327 12.368", "Ti 12.040 -2.384 12.372", "Ti 17.816 -3.602 12.380", "Ti 14.923 -3.022 12.391", "Ti 14.001 -0.199 12.400", "Ti 17.820 4.248 12.400", "Ti 11.037 0.404 12.416", "N 8.669 -3.475 13.441", "N 6.611 -5.668 13.451", "N 4.672 -0.070 13.459", "N 1.637 0.555 13.460", "N 5.664 -2.856 13.468", "N 9.641 -6.303 13.474", "N 3.613 -5.037 13.484", "N 11.638 -4.081 13.496", "N 7.700 -0.676 13.497", "N 18.540 -0.210 13.508", "N 19.510 -3.048 13.512", "N 9.659 1.528 13.513", "N 2.665 -2.237 13.525", "N 15.599 0.380 13.527", "N 12.640 0.955 13.535", "N 10.690 -1.266 13.548", "N 16.568 -2.449 13.550", "N 17.557 2.590 13.558", "N 14.595 -4.687 13.564", "N 14.577 3.175 13.571", "N 13.650 -1.856 13.576", "Ti 6.292 -7.352 14.643", "Ti 7.338 -2.356 14.655", "Ti 5.306 -4.539 14.668", "Ti 6.312 0.483 14.672", "Ti 8.306 -5.148 14.673", "Ti 4.346 -1.726 14.677", "Ti 3.316 -6.738 14.687", "Ti 10.311 -2.943 14.689", "Ti 11.306 -5.763 14.700", "Ti 2.311 -3.917 14.701", "Ti 1.355 -1.103 14.708", "Ti 17.239 0.915 14.715", "Ti 18.236 -1.921 14.721", "Ti 9.315 -0.125 14.722", "Ti 14.264 1.492 14.725", "Ti 11.303 2.078 14.731", "Ti 13.266 -3.542 14.742", "Ti 16.247 3.713 14.747", "Ti 15.274 -1.324 14.758", "Ti 12.308 -0.720 14.763", "Ti 16.238 -4.135 14.769", "N 7.974 -6.823 15.908", "N 6.977 -4.011 15.909", "N 5.985 -1.204 15.915", "N 4.996 -6.222 15.922", "N 3.999 -3.411 15.927", "N 3.005 -0.592 15.932", "N 8.967 -1.804 15.933", "N 9.958 -4.609 15.934", "N 7.970 1.017 15.936", "N 19.902 -1.395 15.954", "N 18.909 1.419 15.957", "N 17.915 4.234 15.960", "N 11.951 -2.397 15.977", "N 12.946 -5.208 15.979", "N 10.954 0.423 15.980", "N 16.916 -0.788 15.982", "N 15.922 2.031 15.987", "N 17.908 -3.594 15.992", "N 13.936 -0.176 15.999", "N 12.944 2.631 16.004", "N 14.930 -2.993 16.006", "Ti 6.666 -5.682 17.144", "Ti 7.613 -0.661 17.150", "Ti 4.648 -0.056 17.156", "Ti 3.674 -5.093 17.167", "Ti 9.638 -6.275 17.171", "Ti 8.619 -3.458 17.182", "Ti 5.657 -2.873 17.189", "Ti 10.606 -1.256 17.191", "Ti 1.685 0.541 17.193", "Ti 2.683 -2.296 17.198", "Ti 18.566 -0.277 17.207", "Ti 17.610 2.537 17.213", "Ti 11.598 -4.054 17.214", "Ti 9.611 1.563 17.224", "Ti 19.588 -3.078 17.228", "Ti 15.575 0.347 17.237", "Ti 13.609 -1.862 17.240", "Ti 14.597 -4.668 17.241", "Ti 14.614 3.159 17.245", "Ti 12.583 0.976 17.258", "Ti 16.611 -2.465 17.271", "N 6.272 0.475 18.337", "N 5.344 -4.556 18.343", "N 8.309 -5.131 18.349", "N 2.364 -3.970 18.357", "N 9.232 -0.114 18.364", "N 6.337 -7.369 18.364", "N 7.281 -2.336 18.378", "N 4.323 -1.761 18.387", "N 17.256 0.856 18.389", "N 10.262 -2.909 18.400", "N 3.394 -6.768 18.403", "N 1.382 -1.170 18.406", "N 12.221 -0.704 18.415", "N 11.267 -5.736 18.416", "N 16.308 3.657 18.431", "N 13.262 -3.513 18.439", "N 14.257 1.476 18.447", "N 15.248 -1.309 18.454", "N 18.283 -1.935 18.455", "N 16.292 -4.147 18.464", "N 11.252 2.095 18.472", "Ti 8.884 -1.784 19.497", "Ti 5.921 -1.182 19.514", "Ti 19.996 -1.410 19.515", "Ti 7.983 -6.795 19.523", "Ti 5.088 -6.215 19.533", "Ti 7.882 1.004 19.540", "Ti 15.957 1.947 19.546", "Ti 2.996 -0.595 19.553", "Ti 12.899 -5.141 19.558", "Ti 9.950 -4.535 19.562", "Ti 18.939 1.321 19.564", "Ti 17.984 4.231 19.572", "Ti 16.933 -0.789 19.582", "Ti 6.992 -3.996 19.587", "Ti 12.929 2.609 19.589", "Ti 11.907 -2.390 19.593", "Ti 4.024 -3.466 19.596", "Ti 13.868 -0.185 19.610", "Ti 10.841 0.401 19.611", "Ti 14.975 -3.017 19.615", "Ti 18.030 -3.610 19.623", "Ru 5.539 0.416 21.640", "Ru 2.426 0.590 21.649", "Ru 8.544 -3.798 21.672", "Ru 11.519 -3.853 21.673", "Ru 5.501 -3.688 21.690", "Ru 2.465 -3.577 21.697", "Ru 17.427 0.618 21.716", "Ru 8.689 0.407 21.726", "Ru 20.227 -3.577 21.748", "Ru 14.577 0.604 21.774", "Ru 14.393 -3.855 21.788", "Ru 11.714 0.441 21.817", "Ru 17.241 -3.669 21.852", "Al 6.947 -5.811 21.899", "Al 3.876 -5.701 21.920", "Al 10.147 -1.691 21.921", "Al 7.127 -1.670 21.922", "Al 10.020 -5.964 21.929", "Al 4.034 -1.588 21.941", "Al 0.960 -1.463 21.967", "Al 18.791 -1.500 21.974", "Al 13.081 -1.672 21.990", "Al 15.883 -1.571 22.024", "Al 10.088 2.451 22.092", "Al 15.889 2.759 22.100", "Al 12.991 2.596 22.215"]}, "run_times": ["search for the interface's forms with the learned potentials PET-MAD-XS and PET-MAD, 3 runs (251 atoms): 1,167 to 2,664 s each on 16 vCPUs (AMD EPYC, Intel Xeon).", "r²SCAN relaxation of a bulk crystal, in our DFT code, 2 runs (2 to 8 atoms): 8 to 11 s each on 8 vCPUs (AMD EPYC).", "r²SCAN relaxation, in our DFT code, 12 runs (249 to 303 atoms): 15 to 75 s each on one H200.", "anneals by molecular dynamics, and relaxations with a learned potential, and not DFT (251 atoms): 434 s on one shared H100.", "search for the second interface's translation with the learned potential PET-MAD (303 atoms): 166 s on 8 vCPUs (AMD EPYC).", "r²SCAN single point, in our DFT code, 4 runs (303 atoms): 82 to 603 s each on one H200.", "r²SCAN+rVV10 relaxation of a bulk crystal, in our DFT code (2 atoms): 8 s on 8 vCPUs (AMD EPYC).", "r²SCAN+rVV10 single point, in our DFT code, 3 runs (303 atoms): 89 to 375 s each on one H200.", "PBEsol relaxation of a bulk crystal, in our DFT code (2 atoms): 9 s on 8 vCPUs (AMD EPYC).", "PBEsol single point, in our DFT code, 3 runs (303 atoms): 54 to 203 s each on one H200.", "RPBE relaxation of a bulk crystal, in our DFT code (2 atoms): 8 s on 8 vCPUs (AMD EPYC).", "RPBE single point, in our DFT code, 3 runs (303 atoms): 53 to 202 s each on one H200."]}